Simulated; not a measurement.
{"property": "how strain changes a point defect's energies", "host": "monoclinic HfO2", "formula": "HfO2", "defect": "La on a site of Hf paired with W on a site of Hf", "symbol": "La_Hf–W_Hf", "method": "Plane-wave PAW DFT, in a supercell of 144 sites with one k-point away from Γ, Gaussian smearing of 0.01 eV and no symmetry, at 0 K and without vibrations, dispersion or spin–orbit coupling. Each charge starts from its own lowest site, structure and spin, which a search of many sites, rebonded shapes and random moves had found in r²SCAN and HSE06, without strain and with an older build. HSE06 relaxed the atoms to 0.005 eV/Å without strain, and to 0.01 at each strain of the series. DD-r²SCAN and r²SCAN each moved the atoms again, without strain. Each method has its own lattice and elastic constants, and its cutoff's middle is 510 eV in HSE06, 570 eV in DD-r²SCAN and 570 eV in r²SCAN. DD-r²SCAN is a dielectric-dependent global hybrid on r²SCAN, whose 22.0% of exact exchange is the inverse of r²SCAN's optical permittivity. Each relaxed cell was searched for lower electronic states, with an open shell's net spin held. A strained one starts from the unstrained structure and magnetic order, so another form may come lower under strain. Dipoles come from the stress less the perfect supercell's, averaged over the defect's own symmetry. Charged formation energies have Kumagai and Oba's correction, with r²SCAN's static permittivity and its slope in the strain. Their dipoles take the band edge's own slope, in place of the program's estimated offset.", "known_error": "Against measurements, and as a share of their mean size, HSE06 missed the volumes of 12 dopants in Si, Ge, GaAs and diamond by 20% on average, the pressure shifts of 16 levels in Si, Ge, GaAs and InP by 19%, and the traceless dipoles of 6 defects in Si and diamond by 26%, with every clear sign right. Most of those levels' shifts are largely the band's own. No other host was checked, and so no oxide or nitride.", "definitions": "Strain and stress are positive in tension. The conventional cell's a lies along x and its b in the plane of x and y, and tensors are listed as xx, yy, zz, yz, xz and xy. The elastic dipole is minus the formation energy's slope in the strain, with the atoms' chemical potentials fixed. The relaxation volume is that energy's slope in the pressure, where 1 Å³ is 6.24 meV/GPa. It's the crystal's change of volume at a fixed number of sites. An atom's listed neighbours are only its nearest, and may leave out bonds that are over about a tenth longer. A charged defect's values depend on where its electrons go, and have the Fermi level tied to the valence band's top unless they name the conduction band. Where a strain splits either edge, dipoles and slopes take its mean, while the series takes the highest valence state and the lowest conduction one. Under biaxial strain the crystal is a film on the named plane with a free face, and under uniaxial stress a bar along the named direction with free sides, both by linear elasticity. The values hold only for the printed form and its copies under the host's symmetry. Any form on an unlike site or along an unlike bond wasn't strained, though it can lie close in energy and have slopes of the other sign.", "notes": ["By the search it can also take the charge -4, -2 and +2, at which it wasn't strained.", "All the methods share a supercell and k-point that needn't have the host's symmetry. Where an unpaired electron has nearly equal orbitals to choose from, that can pick one or turn the dipole.", "At a biaxial strain of -2% in HSE06, the charge 0 may have changed its form, as an atom moved 0.35 Å."], "host_crystal": {"space_group": "P2_1/c", "a_b_c_Å": {"HSE06": [5.127, 5.174, 5.302], "DD-r²SCAN": [5.102, 5.164, 5.274], "r²SCAN": [5.113, 5.182, 5.295]}, "β_in_HSE06_degrees": 99.6, "volume_per_atom_Å3": {"HSE06": 11.56, "DD-r²SCAN": 11.42, "r²SCAN": 11.53}, "bulk_modulus_GPa": {"HSE06": 209, "DD-r²SCAN": 202, "r²SCAN": 195}, "elastic_constants_in_HSE06_GPa": {"C11": 358, "C12": 180, "C13": 107, "C15": 45, "C22": 421, "C23": 174, "C25": -9, "C33": 305, "C35": 2, "C44": 97, "C46": -11, "C55": 101, "C66": 141}, "band_gap_eV": {"HSE06": 5.72, "DD-r²SCAN": 6.59, "r²SCAN": 4.59}, "gap_under_pressure_meV_per_GPa": {"HSE06": 0.4, "DD-r²SCAN": 7.8, "r²SCAN": 5.4}, "dipole_to_add_per_unit_charge_for_the_conduction_band_in_HSE06_eV": [0.9, 1.7, -2.1, 0.0, -2.7, 0.0]}, "states": [{"charge": 1, "net_spin_μB": 0, "structure_in_HSE06": {"point_group_within_0.1_Å": "1", "in_words": "One W has 6 O at 1.83 to 2.08 Å and 1 O at 2.26 Å, and lies on a site of Hf, which in the perfect crystal has 7 neighbours at a mean 2.15 Å. One La has 7 O at 2.23 to 2.48 Å, and lies 0.15 Å from a site of Hf, which in the perfect crystal has 7 neighbours at a mean 2.15 Å. The host's other largest moves are O by 0.38 Å and O by 0.36 Å.", "nearest_atoms_Å": ["W 1.21 0.20 1.17", "La -1.21 -0.19 -1.17", "O -0.26 -0.89 1.02", "O 0.07 1.56 1.76", "O 0.76 0.80 -0.59", "O 1.86 -1.22 2.42", "O 2.85 1.13 0.34", "O 2.23 1.15 2.72", "O -0.08 -2.00 -1.84", "O 2.24 -1.38 -0.07", "O -2.08 1.32 -2.65", "O -2.85 -1.48 0.01", "O -2.48 1.37 0.17", "O -2.48 -1.41 -2.84"]}, "Bader_charges_and_volumes_in_HSE06": "W +3.21 e and 8.6 Å³; La +2.20 e and 16.3 Å³; the perfect host's Hf +2.77 e and 9.8 Å³; the perfect host's O -1.39 e and 12.5 Å³", "elastic_dipole_eV": {"HSE06": [12.4, 13.7, 12.9, 1.8, 4.9, -2.5], "DD-r²SCAN": [12.0, 14.5, 10.6, 1.9, 5.8, -2.4], "r²SCAN": [12.2, 14.6, 10.6, 1.9, 5.5, -2.2]}, "relaxation_volume_Å3": {"HSE06": 9.1, "DD-r²SCAN": 7.9, "r²SCAN": 8.4}, "relaxation_volume_with_the_Fermi_level_at_the_conduction_band_Å3": {"HSE06": 9.2, "DD-r²SCAN": 9.1, "r²SCAN": 9.3}, "slopes_of_the_formation_energy": {"meV_per_%_of_biaxial_strain": {"(0 0 1)": {"HSE06": -125, "DD-r²SCAN": -147, "r²SCAN": -150}}, "meV_per_%_of_strain_under_uniaxial_stress": {"[1 0 0]": {"HSE06": -31, "DD-r²SCAN": -24, "r²SCAN": -28}}}}, {"charge": 0, "net_spin_μB": 1, "structure_in_HSE06": {"point_group_within_0.04_Å": "1", "in_words": "One W has 7 O at 1.92 to 2.22 Å, and lies on a site of Hf, which in the perfect crystal has 7 neighbours at a mean 2.15 Å. One La has 7 O at 2.24 to 2.44 Å, and lies on a site of Hf, which in the perfect crystal has 7 neighbours at a mean 2.15 Å. The host's other largest moves are O by 0.36 Å. The largest moments, in μB, are 0.75 on W.", "nearest_atoms_Å": ["W 1.23 0.19 1.14", "La -1.22 -0.19 -1.14", "O 0.76 0.78 -0.63", "O -0.35 -0.93 1.02", "O 0.06 1.60 1.80", "O 1.82 -1.28 2.49", "O 2.27 1.15 2.70", "O 2.88 1.24 0.22", "O 2.26 -1.37 -0.06", "O -0.07 -1.98 -1.85", "O -2.07 1.33 -2.64", "O -2.90 -1.46 0.01", "O -2.49 1.39 0.18", "O -2.47 -1.40 -2.84"]}, "Bader_charges_and_volumes_in_HSE06": "W +2.87 e and 9.8 Å³; La +2.19 e and 16.3 Å³", "elastic_dipole_eV": {"HSE06": [13.9, 12.9, 10.2, 1.3, 3.0, -1.9], "DD-r²SCAN": [14.4, 13.8, 9.3, 1.4, 3.7, -2.0], "r²SCAN": [14.4, 13.7, 9.2, 1.3, 3.5, -1.8]}, "relaxation_volume_Å3": {"HSE06": 8.8, "DD-r²SCAN": 8.5, "r²SCAN": 8.9}, "slopes_of_the_formation_energy": {"meV_per_%_of_biaxial_strain": {"(0 0 1)": {"HSE06": -163, "DD-r²SCAN": -183, "r²SCAN": -182}}, "meV_per_%_of_strain_under_uniaxial_stress": {"[1 0 0]": {"HSE06": -62, "DD-r²SCAN": -63, "r²SCAN": -64}}}}, {"charge": -1, "net_spin_μB": 2, "structure_in_HSE06": {"point_group_within_0.04_Å": "1", "in_words": "One La has 7 O at 2.24 to 2.45 Å, and lies on a site of Hf, which in the perfect crystal has 7 neighbours at a mean 2.15 Å. One W has 7 O at 1.97 to 2.21 Å, and lies on a site of Hf, which in the perfect crystal has 7 neighbours at a mean 2.15 Å. The host's other largest moves are O by 0.31 Å. The largest moments, in μB, are 1.50 on W.", "nearest_atoms_Å": ["La -1.24 0.17 -1.12", "W 1.24 -0.17 1.12", "O 0.64 -0.93 -0.60", "O -0.41 0.94 1.00", "O -0.03 -1.65 1.84", "O 1.82 1.32 2.55", "O 2.29 -1.17 2.70", "O 2.24 1.37 -0.07", "O 2.89 -1.27 0.15", "O -0.09 1.96 -1.86", "O -2.10 -1.35 -2.64", "O -2.95 1.45 -0.01", "O -2.54 -1.41 0.18", "O -2.50 1.39 -2.85"]}, "Bader_charges_and_volumes_in_HSE06": "La +2.18 e and 16.2 Å³; W +2.49 e and 11.2 Å³", "elastic_dipole_eV": {"HSE06": [19.6, 15.3, 12.7, -0.1, 1.8, 3.1], "DD-r²SCAN": [21.2, 16.9, 14.1, -0.2, 2.3, 3.3], "r²SCAN": [20.4, 16.2, 13.3, -0.1, 2.1, 3.1]}, "relaxation_volume_Å3": {"HSE06": 11.9, "DD-r²SCAN": 13.2, "r²SCAN": 13.1}, "relaxation_volume_with_the_Fermi_level_at_the_conduction_band_Å3": {"HSE06": 11.8, "DD-r²SCAN": 12.0, "r²SCAN": 12.2}, "slopes_of_the_formation_energy": {"meV_per_%_of_biaxial_strain": {"(0 0 1)": {"HSE06": -226, "DD-r²SCAN": -240, "r²SCAN": -233}}, "meV_per_%_of_strain_under_uniaxial_stress": {"[1 0 0]": {"HSE06": -112, "DD-r²SCAN": -123, "r²SCAN": -117}}}}], "levels": [{"transition": "(+1/0)", "above_the_valence_band_eV": {"HSE06": 3.1, "DD-r²SCAN": 3.44, "r²SCAN": 2.49}, "growth_of_its_distance_from_the_valence_band_meV_per_GPa": {"HSE06": -2, "DD-r²SCAN": 4, "r²SCAN": 3}, "growth_of_its_distance_from_the_conduction_band_meV_per_GPa": {"HSE06": 2, "DD-r²SCAN": 4, "r²SCAN": 2}}, {"transition": "(0/-1)", "above_the_valence_band_eV": {"HSE06": 3.73, "DD-r²SCAN": 4.09, "r²SCAN": 3.05}, "growth_of_its_distance_from_the_valence_band_meV_per_GPa": {"HSE06": 19, "DD-r²SCAN": 29, "r²SCAN": 26}, "growth_of_its_distance_from_the_conduction_band_meV_per_GPa": {"HSE06": -19, "DD-r²SCAN": -21, "r²SCAN": -20}}], "agreement_of_the_methods": "Each of the defect's volumes and slopes has 3 methods. Of the 14 that aren't close to zero, they differ on the sign of 1 (the shift of (+1/0) from the valence band), and their range is a median 11% of the largest size. They agree on the order of the charges' volumes.", "series_in_HSE06": {"hydrostatic_pressure": {"volume_change_%": [-1.5, 0.0, 1.5], "pressure_GPa": [3.05, 0.0, -3.16], "band_gap_eV": [5.732, 5.718, 5.723], "charge_+1": {"change_in_formation_energy_meV": [153, 0, -203], "the_same_at_the_conduction_band_meV": [167, 0, -198], "mean_distance_from_W_to_its_4_nearest_O_Å": [1.903, 1.904, 1.906], "mean_distance_from_La_to_its_7_nearest_O_Å": [2.35, 2.361, 2.375]}, "charge_0": {"change_in_formation_energy_meV": [162, 0, -182], "mean_distance_from_W_to_its_5_nearest_O_Å": [1.99, 1.996, 2.006], "mean_distance_from_La_to_its_7_nearest_O_Å": [2.348, 2.358, 2.37]}, "charge_-1": {"change_in_formation_energy_meV": [237, 0, -226], "mean_distance_from_La_to_its_7_nearest_O_Å": [2.346, 2.357, 2.369], "mean_distance_from_W_to_its_7_nearest_O_Å": [2.096, 2.104, 2.113]}, "(+1/0)_above_the_valence_band_eV": [3.112, 3.103, 3.123], "(0/-1)_above_the_valence_band_eV": [3.801, 3.726, 3.682]}, "biaxial_strain_on_(0 0 1)": {"strain_%": [-2.0, -1.0, 0.0, 1.0, 2.0], "stress_GPa": [-8.91, -4.41, 0.0, 4.24, 8.28], "volume_change_per_unit_strain": 1.08, "band_gap_eV": [5.882, 5.782, 5.718, 5.67, 5.63], "rise_of_the_valence_top_beyond_its_mean_slope_meV": [-37, -8, 0, -7, -28], "charge_+1": {"change_in_formation_energy_meV": [124, 97, 0, -148, -335], "the_same_at_the_conduction_band_meV": [288, 161, 0, -196, -424], "mean_distance_from_W_to_its_4_nearest_O_Å": [1.9, 1.903, 1.904, 1.906, 1.908], "mean_distance_from_La_to_its_7_nearest_O_Å": [2.352, 2.356, 2.361, 2.369, 2.378]}, "charge_0": {"change_in_formation_energy_meV": [253, 150, 0, -169, -349], "mean_distance_from_W_to_its_5_nearest_O_Å": [1.995, 1.997, 1.996, 1.998, 1.999], "mean_distance_from_La_to_its_7_nearest_O_Å": [2.347, 2.351, 2.358, 2.367, 2.377]}, "charge_-1": {"change_in_formation_energy_meV": [422, 222, 0, -225, -445], "mean_distance_from_La_to_its_7_nearest_O_Å": [2.348, 2.351, 2.357, 2.365, 2.374], "mean_distance_from_W_to_its_7_nearest_O_Å": [2.088, 2.096, 2.104, 2.113, 2.122]}, "(+1/0)_above_the_valence_band_eV": [3.232, 3.156, 3.103, 3.081, 3.089], "(0/-1)_above_the_valence_band_eV": [3.896, 3.798, 3.726, 3.671, 3.631]}, "uniaxial_stress_along_[1 0 0]": {"strain_%": [-1.0, 0.0, 1.0], "stress_GPa": [-2.48, 0.0, 2.59], "volume_change_per_unit_strain": 0.49, "band_gap_eV": [5.737, 5.718, 5.7], "charge_+1": {"change_in_formation_energy_meV": [25, 0, -38], "the_same_at_the_conduction_band_meV": [43, 0, -56], "mean_distance_from_W_to_its_4_nearest_O_Å": [1.905, 1.904, 1.904], "mean_distance_from_La_to_its_7_nearest_O_Å": [2.358, 2.361, 2.364]}, "charge_0": {"change_in_formation_energy_meV": [58, 0, -66], "mean_distance_from_W_to_its_5_nearest_O_Å": [1.997, 1.996, 1.996], "mean_distance_from_La_to_its_7_nearest_O_Å": [2.356, 2.358, 2.361]}, "charge_-1": {"change_in_formation_energy_meV": [110, 0, -115], "mean_distance_from_La_to_its_7_nearest_O_Å": [2.355, 2.357, 2.36], "mean_distance_from_W_to_its_7_nearest_O_Å": [2.103, 2.104, 2.107]}, "(+1/0)_above_the_valence_band_eV": [3.136, 3.103, 3.074], "(0/-1)_above_the_valence_band_eV": [3.779, 3.726, 3.677]}}, "run_times": ["HSE06 relaxation and search for lower states of the perfect supercell, in the DFT code (144 atoms): 42 s on one H200.", "HSE06 relaxation and search for lower states, in the DFT code, 3 runs (144 atoms): 39 to 63 s each on one H100.", "HSE06 relaxations and searches for lower states under strain of the perfect supercell, in the DFT code, 2 runs (144 atoms): 76 to 92 s each on one H200.", "HSE06 relaxations and searches for lower states under strain of the perfect supercell, in the DFT code (144 atoms): 138 s on one H100.", "HSE06 relaxations and searches for lower states under strain, in the DFT code, 3 runs (144 atoms): 256 to 384 s each on one H100.", "DD-r²SCAN relaxation and search for lower states of the perfect supercell, in the DFT code (144 atoms): 56 s on one H200.", "DD-r²SCAN relaxation and search for lower states, in the DFT code, 3 runs (144 atoms): 59 to 73 s each on one H100.", "r²SCAN relaxation and search for lower states of the perfect supercell, in the DFT code (144 atoms): 178 s on 16 vCPUs (AMD EPYC).", "r²SCAN relaxation and search for lower states, in the DFT code, 3 runs (144 atoms): 260 to 377 s each on 16 vCPUs (Intel Xeon 6975P-C)."]}